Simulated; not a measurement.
{"reaction": "Pt(CH3)2 + HI → PtH(CH3)2I", "what": "Oxidative addition in the gas: the metal inserts into the I–H bond of HI.", "about": "One reaction of two uncharged molecules in the gas. The first is a precursor for atomic layer or chemical vapour deposition, a fragment of one or the product of its earlier exchanges, and the other a co-reactant, etchant, by-product or radical that it may meet. Such reactions run where doses overlap, and are only analogues of those on a surface. The reaction was listed by rule, so the same pair may react faster in another way, and its molecules may never have been made. Each is taken as a monomer, though some, such as BH3 and many of Al's, dimerise. Formulas show which atoms are joined, and no multiple bonds.", "method": {"program": "PySCF 2.15.1, in Gaussian basis sets with density fitting. Elements beyond Kr have scalar-relativistic core potentials, and lighter ones no relativity.", "search": "The learned potential OrbMol-v2 searched each molecule's shapes, conformers and spins. It sought the path from random guesses with the bonds half made, and by drawing the free molecules together, and followed each saddle down on both sides. Isomers of one complex are taken to interconvert freely.", "structures": "The lowest few forms of each molecule and the lowest path's saddles were relaxed in ωB97X-D3(BJ), in def2-TZVP with def2-SVP on C and H. So were that path's intermediates, and the reactants' complex and the deepest one where the potential binds them by over 34 kJ/mol, in one whole spin. That functional also gave the harmonic vibrations (by finite differences), the dipoles, the Mayer bond orders and the Hirshfeld charges, whose free atoms are spherical, spin-restricted Hartree–Fock ones.", "energies": "Single points on those structures in def2-TZVPD, with no counterpoise correction. ωB97M-V is the main method, and each molecule has the spin that is lowest in it. Open shells are unrestricted, and so is a singlet saddle, pair's complex or molecule with a partly filled d shell, where ωB97X-D3(BJ) finds that lower. Those states were tested for stability only in that functional, from which the others start. The d⁰ molecules of Cr, Ru and Os were tested too, unless a doubt says otherwise, but are taken as open shells only where all four functionals prefer that by 8 kJ/mol or more, since exact exchange favours it. Other singlet molecules are restricted and untested. r²SCAN has no exact exchange, and usually puts barriers too low. Spin–orbit coupling is left out, but for the levels of free O, OH and halogen atoms, which are from separate first-order PBE0 runs in our DFT code.", "CCSD(T)": "On restricted Hartree–Fock orbitals with a frozen core, in def2-TZVPP, plus MP2's change on going to def2-QZVPP. It isn't extrapolated to a complete basis. Transition metals' outer s and p shells, and the d shells of Ga to Br and In to I, are correlated in these valence bases with no counterpoise correction, which overbinds their saddles and complexes (by up to 26 kJ/mol, or 39%, in a few tests in MP2).", "thermal_terms": "Ideal gases at 1 bar, of rigid rotors with unscaled harmonic vibrations, each in one conformer. The entropy of modes under about 100 cm⁻¹ is damped by Grimme's formula. All the methods share these terms.", "rates": "Transition-state theory from the free reactants over each saddle, with Eckart's tunnelling. That is in series with their meeting, as hard spheres 5 Å across, and with the products' parting, by detailed balance with such a meeting (or for a single product, with its falling apart at kT/h). They're forward rates, in the limit of high pressure, with any complex in a steady state. An error of 10 kJ/mol changes one eightfold at 300 °C. The shared entropies' error can be tenfold too, and isn't in the spread."}, "known_errors": ["Against measurements on small molecules, ωB97M-V missed three of our five marks. Its reaction enthalpies are off by 7 kJ/mol on average (8%) in 27 cases with no transition metal, which passed, and by 20 (24%) in 14 with one, which missed. Its 16 rates of abstraction are off threefold on average, which passed. Its 12 other rates are off twentyfold, and their changes between like cases by 106%, which missed. The worst are its only two of transition metals: Ti(NMe2)4 with NH3 is ten million times too slow, for no known reason, and Fe(CO)4 with H2, which changes spin, 20,000 times too fast. Its 20 activation energies are off by 7 kJ/mol (42%), which missed. In that order CCSD(T), which lacks that Ti case, is off by 6%, 16%, elevenfold, eightfold and 21%. Four more cases have no calculated rate. Nearly all the rates are of silanes and germanes, and none is of Mo, W, Ru, Rh or Ir, nor of an exchange between centres, a silylation, an addition to an oxo or a transfer of O.", "In 47 random cases with a rate, most of them small, a separate search from other random starts gave one over ten times higher in 1 (2%), by 300,000 times, and over ten times lower in 2.", "DFT refines only the potential's lowest saddle for a stage, unless that fails. "], "molecules": {"Pt(CH3)2": {"spin": "singlet", "charges_e": ["Pt +0.17"], "dipole_D": 0.38, "symmetry_number": 2}, "HI": {"spin": "singlet", "reacting_bonds": ["I–H 1.61 Å, order 0.99"], "charges_e": ["I -0.06"], "dipole_D": 0.51, "symmetry_number": 1}, "PtH(CH3)2I": {"spin": "singlet", "reacting_bonds": ["Pt–I 2.58 Å, order 0.84", "Pt–H 1.52 Å, order 0.83"], "charges_e": ["Pt +0.37"], "dipole_D": 4.17, "symmetry_number": 1}}, "the_parted_bond_in_the_product": "I–H 3.87 Å, order 0.07", "reaction_enthalpy_at_298_K_kJ_mol": {"ωB97M-V": -122.7, "PW6B95-D3(BJ)": -118.9, "PBE0-D3(BJ)": -130.1, "r²SCAN-D4": -139.4, "CCSD(T)": -135.5, "range": "20.5 kJ/mol, 16% of their mean size", "signs": "agree"}, "of_which_zero_point_kJ_mol": 14.5, "reaction_entropy_at_298_K_J_mol_K": -134.7, "ωB97M-V_reaction_free_energy_at_1_bar_kJ_mol": {"100 °C": -72.0, "200 °C": -57.8, "300 °C": -43.6, "400 °C": -29.4}, "paths": [{"whole_spin": "singlet", "tries": 64, "path": "The lowest found. A lower one may exist.", "stages": [{"no_barrier": "On the potential the free reactants can fall together into the product with no barrier. ωB97X-D3(BJ) single points at 23 places on that approach, from +2 to -163 kJ/mol over those molecules in their lowest spins, show none over 4 kJ/mol, though one between two of them wouldn't show, and that functional and basis tend to bind more than ωB97M-V does."}], "lowest_complexes_found": [{"what": "the reactants' complex", "enthalpy_over_the_free_reactants_at_298_K_kJ_mol": {"ωB97M-V": -50.3, "PBE0-D3(BJ)": -53.6, "r²SCAN-D4": -50.7, "range": "3.3 kJ/mol, 6% of their mean size", "signs": "agree"}, "entropy_at_298_K_J_mol_K": -121.8, "parting": ["I–H 1.62 Å, order 0.95"], "forming": ["Pt–I 2.65 Å, order 0.46", "Pt–H 3.39 Å, order 0.00"], "charge_on_the_first_reactants_atoms_e": -0.17}]}], "rates": {"no_saddle": "The methods enter only by the reaction's free energy, so their agreement says nothing of the rate's error.", "°C": [100, 200, 300, 400], "log10_rate_constant_cm3_per_molecule_and_s": {"hard spheres": [-9.6, -9.6, -9.5, -9.5]}, "ωB97M-V_log10_chance_per_collision": [0.0, 0.0, 0.0, 0.0], "ωB97M-V_limited_at_300_°C_by": "the reactants' meeting, so this is only a ceiling, and the need to line up can make the real rate far lower"}, "doubts": ["A single product has to lose its energy in collisions, so at a reactor's low pressure the rate can be far lower, or the product may fall apart in another way.", "Some of these results are doubtful; see the notes after them."], "notes_on_the_results": {"doubts": ["A complex didn't converge in PW6B95-D3(BJ).", "The product's values are for its lowest isomer, whose new ligands are 139° apart. The path may end in a higher isomer that has them side by side, and no way between the two was sought."]}, "run_times": ["search over shapes, conformers and spins, with the learned potential OrbMol-v2, 3 runs (2 to 11 atoms): 7 to 32 s each on 4 vCPUs (Intel Xeon).", "ωB97X-D3(BJ) relaxations and vibrations, and single points in four functionals, in PySCF, 2 runs (9 to 11 atoms): 113 to 283 s each on 8 vCPUs (AMD EPYC).", "ωB97X-D3(BJ) relaxations and vibrations, and single points in four functionals, in PySCF (2 atoms): 11 s on 4 vCPUs (AMD EPYC).", "search for a reaction's path, with the learned potential OrbMol-v2 (11 atoms): 240 s on 16 vCPUs (AMD EPYC).", "ωB97X-D3(BJ) single points along a path, in PySCF (11 atoms): 258 s on 8 vCPUs (AMD EPYC).", "ωB97X-D3(BJ) relaxation of a complex, its vibrations, and single points in four functionals, in PySCF (11 atoms): 636 s on 8 vCPUs (AMD EPYC).", "CCSD(T) in a triple-zeta basis, and MP2 in that and a quadruple-zeta one, in PySCF (9 atoms): 255 s on 8 vCPUs (Intel Xeon).", "CCSD(T) in a triple-zeta basis, and MP2 in that and a quadruple-zeta one, in PySCF (2 atoms): 5 s on 4 vCPUs (AMD EPYC).", "CCSD(T) in a triple-zeta basis, and MP2 in that and a quadruple-zeta one, in PySCF (11 atoms): 775 s on 16 vCPUs (AMD EPYC)."]}